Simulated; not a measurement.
{"material": "amorphous Si₅₈Sr₂₈Al₈Ti₆ oxide", "family": "silicate, aluminate and oxynitride glasses", "design": {"Al": 8, "Mg": 0, "Sr": 28, "La": 0, "Y": 0, "Sc": 0, "Ta": 0, "Ti": 6, "nitrogen": 0}, "nominal_atomic_percent": {"Si": 21.64, "Sr": 10.45, "Al": 2.98, "Ti": 2.24, "O": 62.69}, "method": "One small cell of this glass, which a learned potential quenched from the melt. r²SCAN in the DFT code relaxed the atoms without spin, in a cell whose volume the potential had set, and HSE06 was run on the result. A gap lies between a cell's highest filled and lowest empty levels at Γ, so tail and defect states count. The formation energy is from the elements' crystals and O₂ and N₂ molecules, with no correction. The quench is many orders of magnitude faster than any real melt's, and the glass has no hydrogen or pores, so a deposited film may be denser or lighter. This composition may crystallise or unmix when it is really melted.", "check_against_measurements": "None of these values has been checked against measurements.", "atoms_in_the_cell": {"Al": 2, "O": 49, "Si": 17, "Sr": 8, "Ti": 2}, "shows_crystalline_order": false, "formation_energy_ev_per_atom": -3.092, "r2scan_gap_ev": 3.374, "hse06_gap_ev": 4.764, "relaxation": {"converged": true, "steps": 7, "energy_change_ev": -0.153, "largest_force_left_ev_per_angstrom": 0.053}, "structure_from_the_learned_potential": {"cubic_cell_side_angstrom": 10.504, "positions_angstrom": {"Al": [[5.987, 9.333, 8.675], [2.044, 0.309, 1.7]], "O": [[3.027, 0.058, 8.276], [1.273, 6.532, 0.722], [4.097, 6.403, 7.374], [5.656, 5.736, 1.961], [7.896, 6.83, 2.951], [7.433, 3.835, 1.624], [2.5, 7.101, 3.571], [0.079, 3.552, 5.696], [2.17, 4.018, 0.892], [8.842, 2.011, 0.529], [0.89, 5.154, 2.846], [8.508, 9.283, 2.264], [9.943, 4.371, 0.908], [6.359, 4.894, 9.975], [2.366, 4.456, 7.977], [10.043, 5.41, 7.418], [5.213, 10.418, 9.856], [9.334, 10.462, 6.54], [0.355, 2.498, 9.455], [2.883, 1.809, 1.981], [10.375, 7.604, 2.971], [6.458, 3.569, 5.625], [2.958, 9.913, 0.473], [6.724, 5.604, 7.312], [9.874, 8.027, 7.272], [3.112, 9.808, 5.64], [2.003, 10.035, 3.224], [3.824, 3.301, 4.368], [9.594, 6.714, 9.53], [9.505, 2.741, 3.036], [5.48, 8.072, 3.056], [3.796, 5.998, 9.715], [6.096, 6.042, 4.669], [5.063, 9.339, 7.171], [0.51, 0.514, 0.917], [0.434, 6.199, 5.122], [6.149, 1.284, 4.008], [8.402, 2.003, 7.768], [0.7, 9.05, 5.281], [5.998, 7.729, 9.354], [8.691, 8.497, 4.886], [4.817, 3.424, 1.076], [1.569, 6.975, 8.288], [7.497, 9.949, 8.3], [4.412, 1.435, 6.541], [9.716, 0.135, 9.262], [3.366, 1.918, 9.989], [1.266, 1.137, 5.272], [8.487, 5.121, 5.356]], "Si": [[8.848, 8.119, 3.3], [0.998, 6.601, 3.64], [1.735, 10.208, 4.792], [6.91, 5.113, 5.783], [6.303, 6.693, 3.141], [10.056, 5.04, 5.834], [6.067, 4.457, 1.007], [3.949, 10.45, 6.893], [3.317, 2.865, 0.834], [10.181, 1.344, 10.293], [10.431, 6.81, 8.19], [0.927, 5.062, 1.191], [3.652, 0.304, 9.793], [9.778, 8.985, 6.004], [8.672, 0.45, 7.999], [2.837, 5.895, 8.349], [8.956, 3.235, 1.646]], "Sr": [[10.176, 8.485, 0.474], [8.583, 2.104, 5.193], [3.529, 7.344, 1.279], [4.124, 7.572, 5.285], [8.7, 4.138, 9.071], [6.368, 10.311, 2.121], [1.628, 2.399, 7.462], [1.503, 2.969, 3.767]], "Ti": [[5.126, 2.371, 5.027], [5.507, 6.15, 8.74]]}}, "structure_relaxed_by_dft": {"cubic_cell_side_angstrom": 10.504, "positions_angstrom": {"Al": [[5.982, 9.348, 8.643], [2.038, 0.32, 1.689]], "O": [[2.988, 0.002, 8.271], [1.275, 6.525, 0.722], [4.101, 6.434, 7.409], [5.655, 5.712, 1.981], [7.892, 6.811, 2.95], [7.416, 3.801, 1.622], [2.475, 7.105, 3.57], [0.098, 3.558, 5.681], [2.149, 3.999, 0.892], [8.861, 2.041, 0.488], [0.871, 5.146, 2.85], [8.466, 9.273, 2.281], [9.939, 4.381, 0.894], [6.37, 4.923, 9.989], [2.403, 4.471, 7.997], [10.103, 5.393, 7.429], [5.179, 10.399, 9.829], [9.331, 10.445, 6.545], [0.384, 2.519, 9.436], [2.919, 1.796, 1.97], [10.362, 7.605, 2.954], [6.49, 3.587, 5.679], [2.923, 9.9, 0.456], [6.706, 5.688, 7.294], [9.895, 8.006, 7.255], [3.093, 9.764, 5.626], [2.01, 10.036, 3.206], [3.909, 3.231, 4.309], [9.591, 6.738, 9.516], [9.513, 2.737, 3.017], [5.461, 8.046, 3.062], [3.817, 6.015, 9.739], [6.097, 6.036, 4.668], [5.067, 9.353, 7.137], [0.502, 0.551, 0.924], [0.446, 6.199, 5.12], [6.18, 1.273, 4.11], [8.414, 2.005, 7.751], [0.667, 9.067, 5.23], [5.989, 7.746, 9.338], [8.681, 8.477, 4.881], [4.796, 3.435, 1.035], [1.58, 6.981, 8.332], [7.508, 9.958, 8.324], [4.296, 1.44, 6.549], [9.728, 0.152, 9.266], [3.34, 1.901, 9.967], [1.297, 1.142, 5.265], [8.506, 5.138, 5.383]], "Si": [[8.837, 8.102, 3.298], [0.978, 6.593, 3.631], [1.728, 10.209, 4.784], [6.928, 5.133, 5.795], [6.3, 6.675, 3.148], [10.076, 5.038, 5.845], [6.061, 4.451, 1.001], [3.906, 10.429, 6.883], [3.297, 2.855, 0.807], [10.21, 1.374, 10.27], [10.451, 6.802, 8.197], [0.917, 5.061, 1.198], [3.62, 0.29, 9.769], [9.765, 8.973, 6.0], [8.684, 0.458, 8.002], [2.853, 5.911, 8.381], [8.962, 3.232, 1.635]], "Sr": [[10.132, 8.506, 0.454], [8.584, 2.099, 5.173], [3.516, 7.347, 1.291], [4.112, 7.542, 5.297], [8.73, 4.117, 9.058], [6.32, 10.342, 2.252], [1.692, 2.407, 7.452], [1.554, 2.977, 3.782]], "Ti": [[5.15, 2.375, 5.101], [5.514, 6.168, 8.742]]}}, "run_times": ["a learned potential's quench at 7 K/ps in LAMMPS, 4 melts to a run, 4 runs (402 atoms): 3,498 to 4,213 s each on 4 vCPUs (AMD EPYC).", "a learned potential's quench of 6 small cells in LAMMPS (78 atoms): 209 s on 4 vCPUs (AMD EPYC).", "r²SCAN relaxation, 6 runs (78 to 80 atoms): 22 to 138 s each on 16 vCPUs (AMD EPYC, Intel Xeon).", "r²SCAN single point, 6 runs (78 to 80 atoms): 6 to 13 s each on 16 vCPUs (AMD EPYC, Intel Xeon).", "HSE06 single point, 6 runs (78 to 80 atoms): 14 to 44 s each on 16 vCPUs (AMD EPYC, Intel Xeon)."]}